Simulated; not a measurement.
{"series": "Adsorption of trimethylsilyl compounds, Me3SiX, on amorphous Si₃N₄ with 4.3 NH₂ and 4.3 NH per nm²", "what_changes": "the group X", "about": "These values are gathered from the members' own records, and the series may have further members that aren't given here. A pair of members is compared in the methods that have both. The methods disagree on it if two put it in opposite orders, each by more than any stated margin, and it's otherwise too close to tell if one is within that margin. Signs are counted likewise. A percentage is null where the mean size is within the margin. Agreement between methods doesn't show that they're right.", "quantities": [{"quantity": "adsorption energy, in eV", "methods_and_checks": ["Plane-wave PAW DFT, with one adsorbate in a periodic slab's cell. A learned potential proposed the poses, r²SCAN+rVV10 relaxed the best, and the other functionals took its lowest structure, which they relaxed again on metals and left as it was elsewhere, so another form may be lower in them. Each value is for the lowest structure found in which the adsorbate stays whole, counted from the clean slab and the free adsorbate, and is negative for binding. A member that reacted in every start, or in effect in its lowest structure, is missing. Reactions weren't searched for and no barrier was calculated, so a member with no remark on a lower product may be only metastable too. Members can also differ in their cell, as each one's coverage shows, and unlike surfaces in their slab's thickness and in how fully they're ended."], "members": [{"member": "SiHMe3", "note": "0.9 per nm²; no bond to the surface; counted from a metastable form of the clean slab; the search also met a lower product of a reaction, at -0.71 eV in r²SCAN+rVV10; its class is unchecked against measurements", "r²SCAN+rVV10": -0.46, "rev-vdW-DF2": -0.4, "RPBE-D3": -0.49, "HSE06-D3": -0.56, "ωB97M-V": -0.51}, {"member": "SiMe4", "note": "0.9 per nm²; no bond to the surface; counted from a metastable form of the clean slab; its class is unchecked against measurements", "r²SCAN+rVV10": -0.46, "rev-vdW-DF2": -0.41, "RPBE-D3": -0.5, "HSE06-D3": -0.57, "ωB97M-V": -0.52}, {"member": "SiMe3Cl", "note": "0.9 per nm²; no bond to the surface; counted from a metastable form of the clean slab; its class is unchecked against measurements", "r²SCAN+rVV10": -0.53, "rev-vdW-DF2": -0.48, "RPBE-D3": -0.57, "HSE06-D3": -0.63, "ωB97M-V": -0.59}, {"member": "SiMe3(OMe)", "note": "0.9 per nm²; hydrogen-bonded; counted from a metastable form of the clean slab; its class is unchecked against measurements", "r²SCAN+rVV10": -0.69, "rev-vdW-DF2": -0.61, "RPBE-D3": -0.7, "HSE06-D3": -0.76, "ωB97M-V": -0.77}, {"member": "SiMe3(NMe2)", "note": "0.9 per nm²; hydrogen-bonded; counted from a metastable form of the clean slab; its class is unchecked against measurements", "r²SCAN+rVV10": -0.71, "rev-vdW-DF2": -0.64, "RPBE-D3": -0.74, "HSE06-D3": -0.76, "ωB97M-V": -0.78}, {"member": "SiMe3(NEt2)", "note": "0.9 per nm²; hydrogen-bonded; counted from a metastable form of the clean slab; its class is unchecked against measurements", "r²SCAN+rVV10": -0.8, "rev-vdW-DF2": -0.71, "RPBE-D3": -0.86, "HSE06-D3": -0.87, "ωB97M-V": -0.92}, {"member": "SiMe3(NC4H8)", "note": "0.9 per nm²; hydrogen-bonded; counted from a metastable form of the clean slab; its class is unchecked against measurements", "r²SCAN+rVV10": -0.84, "rev-vdW-DF2": -0.75, "RPBE-D3": -0.85, "HSE06-D3": -0.94, "ωB97M-V": -0.92}, {"member": "SiMe3(NHSiMe3)", "note": "0.9 per nm²; no bond to the surface; counted from a metastable form of the clean slab; its class is unchecked against measurements", "r²SCAN+rVV10": -0.82, "rev-vdW-DF2": -0.69, "RPBE-D3": -0.88, "HSE06-D3": -1.0, "ωB97M-V": -0.94}], "agreement": {"margin": 0.05, "all methods": {"on_each_member's_sign": {"agree": 8, "disagree": 0}, "on_each_pair's_order": {"agree": 22, "disagree": 1, "too_close_to_tell": 5}}, "rev-vdW-DF2 against r²SCAN+rVV10": {"on_each_member's_sign": {"agree": 8, "disagree": 0}, "on_each_pair's_order": {"agree": 22, "disagree": 0, "too_close_to_tell": 6}, "mean_difference": 0.0775, "mean_absolute_difference_as_percent_of_the_mean_size": 11.7, "mean_absolute_difference_in_changes_between_members_as_percent_of_their_mean_size": 16.3}, "RPBE-D3 against r²SCAN+rVV10": {"on_each_member's_sign": {"agree": 8, "disagree": 0}, "on_each_pair's_order": {"agree": 23, "disagree": 0, "too_close_to_tell": 5}, "mean_difference": -0.035, "mean_absolute_difference_as_percent_of_the_mean_size": 5.3, "mean_absolute_difference_in_changes_between_members_as_percent_of_their_mean_size": 12.1}, "HSE06-D3 against r²SCAN+rVV10": {"on_each_member's_sign": {"agree": 8, "disagree": 0}, "on_each_pair's_order": {"agree": 23, "disagree": 0, "too_close_to_tell": 5}, "mean_difference": -0.0975, "mean_absolute_difference_as_percent_of_the_mean_size": 14.7, "mean_absolute_difference_in_changes_between_members_as_percent_of_their_mean_size": 22.7}, "ωB97M-V against r²SCAN+rVV10": {"on_each_member's_sign": {"agree": 8, "disagree": 0}, "on_each_pair's_order": {"agree": 23, "disagree": 0, "too_close_to_tell": 5}, "mean_difference": -0.08, "mean_absolute_difference_as_percent_of_the_mean_size": 12.1, "mean_absolute_difference_in_changes_between_members_as_percent_of_their_mean_size": 16.3}}}]}